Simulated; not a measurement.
{"formula": "Cs2KGdAt6", "space_group": "Fm-3m", "property": "effective masses", "method": {"name": "r²SCAN+rVV10 without spin–orbit coupling or phonons, as the bare bands' conductivity masses, averaged over each edge's carriers at 300 K", "program": "The DFT code and BoltzTraP2 26.3.1", "known_error": "We have no test on magnets or on bands as narrow as its electrons', whose masses depend strongly on the functional, and whose real carriers often hop as small polarons."}, "notes": ["The distance to the next band is the least at one k-point, among the states within 0.1 eV of the edge.", "A density-of-states mass is that of one band with both spins which would hold as many carriers.", "Spin–orbit coupling on its heavy atoms can change the masses markedly.", "Spin–orbit coupling splits a degenerate valence top, and in our tests on nine cubic crystals made the holes' density-of-states mass 1.8 times lighter.", "The moments are held in their order, which a real crystal may have lost at 300 K. Another order, even of nearly the same energy, can halve or double a heavy mass.", "Values are capped at 50 mₑ. A heavier mass is only rough, and the interpolation's noise can make it far too light.", "The remaining notes are on the crystal's structure and ground state.", "Nearly all the compounds of At from which the hull is built are copies of like elements' compounds, so a missing competing phase is likelier than usual.", "Spin–orbit coupling, left out unless a result names it, is strong in At. In our r²SCAN tests it raised four astatides' formation energies by 0.2 eV per At atom, lowered KAtF₄'s by as much, and narrowed the astatides' gaps by up to 0.9 eV.", "The gap in r²SCAN+rVV10 is typically 20 to 30% too narrow, by our tests.", "With spin–orbit coupling a gap in r²SCAN+rVV10 is usually too narrow, so it needn't be nearer the real one than the gap without.", "r²SCAN+rVV10 can choose the wrong magnetic order, or give one to a crystal that really has none."], "caution": "Some of these results are doubtful; see the notes after them.", "structure": {"cell": {"a": 12.874}, "sites": [["Cs", "8c", 0.25, 0.25, 0.25], ["K", "4a", 0, 0, 0], ["Gd", "4b", 0.5, 0.5, 0.5], ["At", "24e", 0.259, 0, 0]], "relaxed_in": "r²SCAN+rVV10", "starting_structure": "a guess, made by putting other elements into another crystal's structure, with its cell estimated from like compounds, by learned potentials and a fit to DFT's volumes"}, "values": {"electron_mass_mₑ": "over 50", "electron_density_of_states_mass_mₑ": 23, "effective_density_of_conduction_states_at_300_K_per_cm3": 2.8e+21, "conduction_bottom_at": "Γ", "distance_to_the_next_conduction_band_of_its_spin_eV": 0.04, "distance_to_the_conduction_bottom_of_the_other_spin_eV": 0.7, "hole_mass_mₑ": 1.3, "hole_density_of_states_mass_mₑ": 4.8, "effective_density_of_valence_states_at_300_K_per_cm3": 2.6e+20, "valence_top_at": "Γ", "distance_to_the_next_valence_band_of_its_spin_eV": 0.0, "distance_to_the_valence_top_of_the_other_spin_eV": 0.01}, "ground_state": {"method": "r²SCAN+rVV10", "program": "dft", "energy_above_hull_meV_per_atom": 59, "magnetic_order": "ferromagnetic", "kind_of_order_is_decided_in_this_method": false}, "notes_on_the_results": {"notes": ["Electrons, whose edge lies at Γ: 750 mₑ in all directions. Their density-of-states mass, that of one band with both spins which would hold as many carriers as all their valleys do, is 23.3 mₑ. At the edge's own wavevector, the next band of its spin lies 0.06 eV higher. Among the states within 0.1 eV of the edge, that vertical distance falls to about 0.04 eV. The other spin's edge lies about 0.70 eV higher.", "Three bands of one spin meet at the valence top, to within 5 meV.", "HSE06 puts the conduction bottom in the other spin, so the electrons' masses may differ from these.", "The conduction bottom is probably gadolinium's empty 4f level, as it chiefly was in 161 of the 162 similar crystals with such heavy electrons whose edges we analysed. The electrons' masses then depend strongly on where that level falls, and in one repeat a second code's was nearly three times as heavy.", "The remaining notes are on the crystal's structure and ground state.", "The magnetic order is undecided, since the lowest states are too close to rank with confidence. The spins lie 9.1 Å or more apart and hardly couple, so they would be paramagnetic at all but the lowest temperatures."]}, "run_times": {"this_property": ["r²SCAN+rVV10 single point with band energies, 6 runs (10 atoms, 4×4×4 k-mesh, spin-polarised): from 43 s (bands at 10 k-points) to 4.5 min (bands at 320 k-points) on 16 vCPUs (Intel Xeon), summing to 13 min.", "r²SCAN+rVV10 single point with band energies (10 atoms, 4×4×4 k-mesh, bands at 1 k-point, spin-polarised): 2.5 min on 4 vCPUs (Intel Xeon).", "BoltzTraP2, band interpolation and Boltzmann transport (10 atoms, 19 bands, 236 irreducible k-points): 12 s on 4 vCPUs (AMD EPYC).", "Together these used 3.6 vCPU-hours."]}}